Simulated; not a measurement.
{"formula": "FePd3Pt2", "space_group": "Cmmm", "property": "Bader charges", "method": {"name": "r²SCAN, with Bader's analysis of the density", "program": "our DFT code", "known_error": "In our tests on over 100 crystals, our DFT code's and VASP's mean charges of an element differed by 0.01 e in the median, and by about 0.3 e at most, in perchlorates, where our DFT code's match a calculation with all the electrons."}, "notes": ["Sites are numbered by element in the order of the structure's list, and are given only where an element's atoms differ by 0.05 e or more.", "A Bader charge is not an oxidation state: in a salt it's usually smaller, and in an alloy it also counts how the atoms share the space.", "Our own script averages the atoms' charges, and gives any maximum of the density on a bond between two like atoms of a non-metal or metalloid to those atoms.", "Electrons between the atoms, as in an electride, count as an atom's unless the density has a maximum there.", "The values leave out spin–orbit coupling.", "The remaining notes are on the crystal's structure and ground state.", "r²SCAN can give a metal moments that are too large, or that the real one lacks, and can choose the wrong order."], "structure": {"cell": {"a": 3.889, "b": 11.56, "c": 3.912}, "sites": [["Fe", "2a", 0, 0, 0], ["Pd", "2c", 0.5, 0, 0.5], ["Pd", "4i", 0, 0.338, 0], ["Pt", "4j", 0, 0.1633, 0.5]], "relaxed_in": "r²SCAN", "starting_structure": "a guess, made by putting other elements into another crystal's structure, and relaxing or resizing it with learned potentials"}, "values": {"mean_charges_e": {"Fe": 0.96, "Pd": -0.07, "Pt": -0.37}, "charges_of_unlike_sites_e": {"Pd1": -0.13, "Pd2": -0.04}, "mean_basin_volumes_Å3": {"Fe": 10.1, "Pd": 14.6, "Pt": 17.1}}, "ground_state": {"method": "r²SCAN", "program": "our DFT code", "energy_above_hull_meV_per_atom": 0, "magnetic_order": "ferromagnetic"}, "run_times": {"this_property": ["Our DFT code, r²SCAN single point with Bader charges (6 atoms, 1,280 k-points, spin-polarised): 35 s on 16 vCPUs (AMD EPYC)."]}}